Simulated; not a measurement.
{"material": "P-6m2 WC(10-10) on I-43d Sc₄C₃(110)", "family": "metals on semiconductors and insulators", "design": {"substrate": "Sc4C3", "film": "WC", "fit": 1}, "method": "One abrupt interface between two stoichiometric slabs in vacuum, at 0 K, with the film strained to the substrate. Indices are on the axes of each space group's standard setting. Each crystal was relaxed beforehand in r²SCAN+rVV10 in VASP. The learned potential PET-MAD ranked its faces and endings, and with D3 chose the arrangement, and but for magnetic metals and some other magnets set the film's thinning and inner displacements and each slab's far face, which DFT holds as they are. r²SCAN+rVV10 in our DFT code (PAW, 480 eV, dipole correction) relaxed up to 6 Å on each side of the interface, and the same atoms of each slab alone, for up to three pairs of endings. The values are those of the pair with the highest work of separation less the cost of its two cuts, which is the potential's less what the bare slabs gain in DFT. Band edges are those of the unstrained bulk crystals in HSE06, plus any spin–orbit shift from r²SCAN in VASP, lined up by the atoms' potentials in each slab's middle, and followed to the interface along any field there.", "check_against_measurements": {"summary": "The barriers were compared with published measurements on 249 pairs, whatever face was measured and with a pair's two barriers related by its measured gap, and were 0.45 eV off for electrons and 0.53 for holes (root mean square), with the largest misses on wide gaps. Their differences between two substrates under one metal beat predicting none, though for electrons only narrowly without the gaps of over 5 eV, but those between two metals on one substrate didn't: they were 0.44 eV off against 0.38, though 70% of those measured at 0.2 eV or more had the right sign. The works were compared with those of 62 pairs, mostly from liquid drops on ceramics or glass and then raised by 28% (the median by which the solid metals' calculated surface energies exceed their liquids' measured surface tensions), and were 0.76 J/m² too high on average, most of all on nitrides, SiC and diamond, and their differences were worse than predicting none (1.04 against 0.54 J/m²). The dipole is unchecked. Where two metals' barriers were calculated to differ by 0.65 eV or more, the measured difference was typically a third of that, so a ranking of metals is the calculation's, and may not hold in real contacts. The 25 electron barriers that were calculated at 0.6 eV or less, with 1.5 eV or more for holes, were 0.5 eV too low on average. About a fifth of the library was added after this comparison: most of its magnets, ordered alloys and semimetals, every crystal of over 24 atoms, and those with Pr, Nd or a noble gas. Eleven electron barriers with those metals, seven of them Cr's, were then 0.77 eV off, or 0.43 without Cr on BN, which was 2.2 eV too low. Three more were stopped unfinished.", "properties": {"electron barrier": {"bar": "missed, with an error in a change of substrate of 0.63 eV, against a bar of 0.40 and 1.31 for predicting no change", "least_change_taken_as_resolved": "0.65 eV"}, "hole barrier": {"bar": "missed, with an error in a change of substrate of 0.80 eV, against a bar of 0.40 and 1.71 for predicting no change", "least_change_taken_as_resolved": "0.8 eV"}}, "failed": {"a barrier's change between two metals on one substrate": "an error of 0.44 eV, against a bar of 0.40 and 0.38 for predicting no change", "work of separation": "an error in a change of 1.04 J/m², against a bar of 0.45 and 0.54 for predicting no change"}}, "known_limit": "Against measurements of liquid metals on crystals with a gap, this method's works of separation did worse than predicting no change. They are those of ideal, clean faces, and can be many times the measured ones, above all on diamond, SiC and nitrides.", "warnings": ["Nothing tests how far the two crystals would react in time, or whether this interface could be grown. Other faces, endings or oxygen contents can give very different values."], "caution": "Some of these results are doubtful; see the notes after them.", "substrate": {"formula": "Sc4C3", "space_group": "I-43d", "lattice_lengths_A": [7.194, 7.194, 7.194], "face": "(110)", "cells_in_the_ending": 1, "outer_planes_before_relaxing": "Sc, ScC at 0.6 Å, C at 1.3 Å, ScC at 2.0 Å (the cut goes through a plane of Sc₂, and leaves it partly filled, with Sc)", "on_the_relaxed_bare_face": "each element's outermost atom lies at a depth of 0.0 Å for Sc and 0.8 Å for C", "hse06_gap_eV": 0.97, "r2scan_rvv10_gap_without_spin_orbit_coupling_eV": 0.53, "spin_orbit_coupling_included": false, "bare_ionisation_energy_eV": 3.13, "bare_electron_affinity_eV": 2.16}, "film": {"formula": "WC", "space_group": "P-6m2", "lattice_lengths_A": [2.905, 2.905, 2.833], "face": "(10-10)", "cells_in_the_ending": 1, "outer_planes_before_relaxing": "C, W at 0.8 Å, C at 2.5 Å", "on_the_relaxed_bare_face": "each element's outermost atom lies at a depth of 0.0 Å for C and 0.6 Å for W", "note": "The lattice lengths are the unstrained crystal's, and the bare levels the strained film's.", "bare_work_function_eV": 5.58}, "fit": "9 cells of WC(10-10) on 2 of Sc₄C₃(110), with [2-423] along [1-1-1], in 73.2 Å² and 216 atoms; the film is strained by +2.6% and −3.7% in the plane and +0.2% along its normal", "values": {"electron_barrier_eV": 0.79, "hole_barrier_eV": 0.18, "work_of_separation_J_per_m2": 3.13, "shortest_distance_across_A": 1.54, "interface_dipole_eV": 2.62}, "standard_errors": {"electron_barrier_eV": 0.2, "hole_barrier_eV": 0.2, "interface_dipole_eV": 0.2}, "definitions": {"electron_barrier_eV": "The substrate's conduction edge less the Fermi level.", "hole_barrier_eV": "The Fermi level less the substrate's valence edge.", "work_of_separation_J_per_m2": "The energy to part the interface into two relaxed slabs, with the film still strained.", "shortest_distance_across_A": "The shortest distance between an atom of the substrate and one of the film.", "interface_dipole_eV": "How far joining raises the film's levels against the substrate's, from where a common vacuum level puts them.", "standard_errors": "Rough allowances for tied endings, a field in a slab, charge in r²SCAN's bands or a semimetal's gap on the k-mesh. They aren't statistical, and leave out the method's own error."}, "search": ["the learned potential PET-MAD, with D3's dispersion, relaxed 32 placings of 2 pairs of endings, and has a work of separation of 3.14 J/m² for this one", "Sc₄C₃ ends, before relaxing and in one cell of its face, in Sc, ScC at 0.6 Å, C at 1.3 Å, ScC at 2.0 Å (the cut goes through a plane of Sc₂, and leaves it partly filled, with Sc)", "WC ends, before relaxing and in one cell of its face, in C, W at 0.8 Å, C at 2.5 Å"], "other_endings": ["in the same DFT with Sc₄C₃ ending in Sc, Sc at 0.5 Å, C at 1.1 Å, C at 1.8 Å (the cut goes through a plane of Sc₂, and leaves it partly filled, with Sc), which ranks 0.30 J/m² behind: electron barrier 1.23 eV, hole barrier −0.26 eV, dipole +3.00 eV and work of separation 2.82 J/m², with a bare ionisation energy of 2.32 eV for Sc₄C₃ and C–C nearest across (its joined cell's furthest atom, of Sc, moved 2.20 Å; less sure, for charge in r²SCAN's own bands, a negative barrier, states deep in a bare slab's gap and a rearranged joined cell)"], "bonding": "shortest distance across 1.54 Å (C–C, the film's atom first); contacts within 1.17 times their covalent radii and 0.7 Å of both atoms' shortest: C–C 2.7 per nm² at 1.54–1.60 Å, C–Sc 9.6 per nm² at 2.22–2.54 Å, W–Sc 1.4 per nm² at 2.93 Å", "structure": {"cell_A": [[6.23, 0.0, 0.0], [2.077, 11.748, 0.0], [0.0, 0.0, 50.4]], "symbols": "Sc Sc C C C Sc Sc Sc Sc C C C Sc Sc Sc Sc C C C Sc Sc Sc Sc C C C Sc Sc Sc Sc C C C Sc Sc Sc Sc C C C Sc Sc Sc Sc C C C Sc Sc Sc Sc C C C Sc Sc Sc Sc C C C Sc Sc Sc Sc C C C Sc Sc Sc Sc C C C Sc Sc Sc Sc C C C Sc Sc Sc Sc C C C Sc Sc Sc Sc C C C Sc Sc Sc Sc C C C Sc Sc Sc Sc C C C Sc Sc Sc Sc C C C Sc Sc Sc Sc C C C Sc Sc W C W C W C W C W C W C W C W C W C W C W C W C W C W C W C W C W C W C W C W C W C W C W C W C W C W C W C W C W C W C W C W C W C W C W C W C W C W C W C W C W C W C W C W C W C", "substrate_atoms": 126, "positions_from_the_learned_potential_A": [[3.39, 3.03, 7.56], [6.88, 5.03, 7.92], [5.41, 3.44, 8.04], [2.42, 1.28, 8.7], [2.55, 4.55, 9.1], [0.2, 0.15, 9.34], [4.63, 3.06, 10.03], [1.41, 2.84, 9.93], [3.34, 0.3, 10.48], [5.63, 4.89, 10.81], [5.67, 1.37, 11.12], [2.59, 2.56, 11.86], [3.34, 4.7, 12.03], [6.47, 3.84, 12.54], [1.23, 0.86, 12.47], [4.36, 1.76, 13.01], [1.56, 5.51, 13.14], [4.67, 4.41, 13.78], [0.52, 1.84, 14.41], [2.29, 3.23, 14.54], [2.49, 0.0, 15.05], [5.6, 0.0, 15.05], [5.4, 3.23, 15.56], [3.63, 1.84, 15.68], [1.56, 4.41, 16.32], [4.67, 5.51, 16.95], [1.25, 1.76, 17.08], [4.36, 0.88, 17.59], [3.32, 3.82, 17.59], [6.44, 4.7, 18.1], [5.71, 2.57, 18.23], [2.6, 1.47, 18.86], [2.6, 4.77, 19.5], [0.21, 0.29, 19.62], [4.57, 2.94, 20.13], [1.45, 2.94, 20.13], [3.32, 0.29, 20.64], [5.71, 4.77, 20.77], [5.71, 1.47, 21.41], [2.6, 2.57, 22.04], [3.32, 4.7, 22.17], [6.44, 3.82, 22.68], [1.25, 0.88, 22.68], [4.36, 1.76, 23.19], [1.56, 5.51, 23.31], [4.67, 4.41, 23.95], [0.52, 1.84, 24.59], [2.26, 3.23, 24.71], [4.55, 11.74, 25.23], [7.67, 11.74, 25.15], [5.4, 3.26, 25.68], [3.63, 1.86, 25.84], [1.44, 4.34, 26.62], [4.54, 5.41, 27.04], [1.1, 1.72, 27.19], [4.37, 0.74, 27.67], [3.3, 3.57, 27.64], [6.32, 4.59, 28.49], [5.58, 2.47, 28.54], [2.58, 1.46, 28.79], [4.32, 5.6, 28.41], [0.81, 1.39, 30.1], [4.0, 2.42, 30.21], [7.54, 8.91, 7.56], [4.8, 10.91, 7.92], [3.34, 9.32, 8.04], [6.57, 7.15, 8.7], [6.7, 10.43, 9.1], [4.36, 6.02, 9.34], [2.56, 8.94, 10.03], [5.57, 8.72, 9.93], [1.26, 6.18, 10.48], [3.55, 10.76, 10.81], [3.59, 7.24, 11.12], [6.75, 8.43, 11.86], [7.5, 10.58, 12.03], [4.39, 9.71, 12.54], [5.38, 6.74, 12.47], [2.29, 7.64, 13.01], [5.71, 11.38, 13.14], [2.6, 10.28, 13.78], [4.67, 7.71, 14.41], [6.44, 9.11, 14.54], [6.64, 5.87, 15.05], [3.53, 5.87, 15.05], [3.32, 9.11, 15.56], [1.56, 7.71, 15.68], [5.71, 10.28, 16.32], [2.6, 11.38, 16.95], [5.4, 7.64, 17.08], [2.29, 6.75, 17.59], [7.48, 9.69, 17.59], [4.36, 10.57, 18.1], [3.63, 8.44, 18.23], [6.75, 7.34, 18.86], [6.75, 10.65, 19.5], [4.36, 6.17, 19.62], [2.49, 8.81, 20.13], [5.6, 8.81, 20.13], [1.25, 6.17, 20.64], [3.63, 10.65, 20.77], [3.63, 7.34, 21.41], [6.75, 8.44, 22.04], [7.48, 10.57, 22.17], [4.36, 9.69, 22.68], [5.4, 6.75, 22.68], [2.29, 7.64, 23.19], [5.71, 11.38, 23.31], [2.6, 10.28, 23.95], [4.67, 7.71, 24.59], [6.42, 9.1, 24.72], [6.63, 5.89, 25.24], [3.5, 5.88, 25.12], [3.34, 9.13, 25.71], [1.57, 7.72, 25.79], [5.62, 10.25, 26.62], [2.49, 11.32, 27.07], [5.24, 7.64, 27.28], [2.3, 6.65, 27.73], [7.51, 9.47, 27.57], [4.09, 10.63, 28.47], [3.4, 8.53, 28.39], [6.76, 7.37, 28.81], [3.19, 10.96, 31.07], [4.86, 7.07, 30.03], [1.93, 8.43, 30.19], [6.49, 4.44, 42.84], [2.1, 5.09, 42.09], [1.53, 3.79, 40.4], [7.07, 5.74, 39.53], [6.49, 4.44, 37.86], [2.11, 5.09, 37.01], [1.53, 3.79, 35.34], [7.06, 5.73, 34.49], [6.49, 4.44, 32.75], [2.11, 5.09, 32.14], [1.41, 7.05, 42.84], [3.26, 7.71, 42.09], [2.68, 6.4, 40.4], [1.99, 8.36, 39.53], [1.41, 7.05, 37.86], [3.26, 7.7, 37.01], [2.68, 6.4, 35.33], [1.99, 8.34, 34.5], [1.4, 7.03, 32.8], [3.27, 7.68, 31.9], [3.95, 5.75, 42.84], [5.79, 6.4, 42.09], [5.22, 5.1, 40.4], [4.53, 7.05, 39.53], [3.95, 5.75, 37.86], [5.8, 6.4, 37.01], [5.22, 5.09, 35.33], [4.53, 7.05, 34.48], [3.94, 5.73, 32.79], [5.79, 6.41, 32.06], [2.56, 9.67, 42.84], [4.41, 10.32, 42.09], [3.84, 9.01, 40.4], [3.15, 10.97, 39.53], [2.57, 9.66, 37.86], [4.42, 10.31, 37.01], [3.84, 9.01, 35.33], [3.15, 10.96, 34.53], [2.57, 9.65, 32.84], [4.31, 10.42, 31.97], [5.1, 8.36, 42.84], [6.95, 9.01, 42.09], [6.37, 7.71, 40.4], [5.68, 9.66, 39.53], [5.11, 8.36, 37.86], [6.96, 9.01, 37.01], [6.37, 7.7, 35.33], [5.68, 9.67, 34.45], [5.1, 8.35, 32.78], [6.93, 9.0, 32.05], [1.64, 0.53, 42.84], [3.49, 1.18, 42.09], [4.99, 11.62, 40.4], [2.22, 1.83, 39.53], [1.65, 0.52, 37.86], [3.49, 1.18, 37.01], [5.01, 11.62, 35.33], [2.24, 1.84, 34.53], [1.69, 0.55, 32.86], [3.53, 1.18, 32.05], [6.26, 10.97, 42.84], [8.1, 11.62, 42.09], [7.53, 10.32, 40.4], [4.76, 0.52, 39.53], [6.26, 10.97, 37.86], [8.11, 11.62, 37.01], [7.53, 10.31, 35.33], [4.78, 0.51, 34.46], [6.27, 10.96, 32.71], [8.25, 11.54, 31.97], [2.8, 3.14, 42.84], [4.64, 3.79, 42.09], [4.07, 2.48, 40.4], [3.38, 4.44, 39.53], [2.8, 3.14, 37.86], [4.65, 3.79, 37.01], [4.08, 2.48, 35.34], [3.38, 4.44, 34.5], [2.8, 3.15, 32.82], [4.63, 3.76, 32.04], [5.33, 1.83, 42.84], [0.95, 2.48, 42.09], [0.38, 1.18, 40.4], [5.91, 3.13, 39.53], [5.34, 1.83, 37.86], [0.96, 2.48, 37.01], [0.39, 1.17, 35.34], [5.92, 3.13, 34.48], [5.37, 1.83, 32.8], [0.98, 2.47, 32.06]], "relaxed_positions_A": [[3.39, 3.03, 7.56], [6.88, 5.03, 7.92], [5.41, 3.44, 8.04], [2.42, 1.28, 8.7], [2.55, 4.55, 9.1], [0.2, 0.15, 9.34], [4.63, 3.06, 10.03], [1.41, 2.84, 9.93], [3.34, 0.3, 10.48], [5.63, 4.89, 10.81], [5.67, 1.37, 11.12], [2.59, 2.56, 11.86], [3.34, 4.7, 12.03], [6.47, 3.84, 12.54], [1.23, 0.86, 12.47], [4.36, 1.76, 13.01], [1.56, 5.51, 13.14], [4.67, 4.41, 13.78], [0.52, 1.84, 14.41], [2.29, 3.23, 14.54], [2.49, 0.0, 15.05], [5.6, 0.0, 15.05], [5.4, 3.23, 15.56], [3.63, 1.84, 15.68], [1.56, 4.41, 16.32], [4.67, 5.51, 16.95], [1.25, 1.76, 17.08], [4.36, 0.88, 17.59], [3.32, 3.82, 17.59], [6.44, 4.7, 18.1], [5.71, 2.57, 18.23], [2.6, 1.47, 18.86], [2.6, 4.77, 19.5], [0.21, 0.29, 19.62], [4.57, 2.94, 20.13], [1.45, 2.94, 20.13], [3.32, 0.29, 20.64], [5.71, 4.77, 20.77], [5.71, 1.47, 21.41], [2.6, 2.57, 22.04], [3.32, 4.7, 22.17], [6.44, 3.82, 22.68], [1.25, 0.88, 22.68], [4.36, 1.76, 23.19], [1.56, 5.51, 23.31], [4.67, 4.41, 23.95], [0.52, 1.84, 24.59], [2.27, 3.23, 24.71], [4.55, 11.75, 25.24], [7.67, 11.74, 25.17], [5.41, 3.27, 25.69], [3.66, 1.84, 25.82], [1.45, 4.32, 26.57], [4.57, 5.42, 27.04], [1.13, 1.75, 27.21], [4.38, 0.81, 27.69], [3.29, 3.64, 27.65], [6.28, 4.63, 28.45], [5.64, 2.46, 28.57], [2.63, 1.59, 28.82], [4.27, 5.55, 28.5], [0.88, 1.39, 30.12], [4.07, 2.57, 30.21], [7.54, 8.91, 7.56], [4.8, 10.91, 7.92], [3.34, 9.32, 8.04], [6.57, 7.15, 8.7], [6.7, 10.43, 9.1], [4.36, 6.02, 9.34], [2.56, 8.94, 10.03], [5.57, 8.72, 9.93], [1.26, 6.18, 10.48], [3.55, 10.76, 10.81], [3.59, 7.24, 11.12], [6.75, 8.43, 11.86], [7.5, 10.58, 12.03], [4.39, 9.71, 12.54], [5.38, 6.74, 12.47], [2.29, 7.64, 13.01], [5.71, 11.38, 13.14], [2.6, 10.28, 13.78], [4.67, 7.71, 14.41], [6.44, 9.11, 14.54], [6.64, 5.87, 15.05], [3.53, 5.87, 15.05], [3.32, 9.11, 15.56], [1.56, 7.71, 15.68], [5.71, 10.28, 16.32], [2.6, 11.38, 16.95], [5.4, 7.64, 17.08], [2.29, 6.75, 17.59], [7.48, 9.69, 17.59], [4.36, 10.57, 18.1], [3.63, 8.44, 18.23], [6.75, 7.34, 18.86], [6.75, 10.65, 19.5], [4.36, 6.17, 19.62], [2.49, 8.81, 20.13], [5.6, 8.81, 20.13], [1.25, 6.17, 20.64], [3.63, 10.65, 20.77], [3.63, 7.34, 21.41], [6.75, 8.44, 22.04], [7.48, 10.57, 22.17], [4.36, 9.69, 22.68], [5.4, 6.75, 22.68], [2.29, 7.64, 23.19], [5.71, 11.38, 23.31], [2.6, 10.28, 23.95], [4.67, 7.71, 24.59], [6.41, 9.1, 24.72], [6.63, 5.89, 25.27], [3.5, 5.88, 25.15], [3.34, 9.12, 25.72], [1.57, 7.72, 25.81], [5.65, 10.27, 26.62], [2.53, 11.33, 27.05], [5.26, 7.62, 27.31], [2.33, 6.68, 27.8], [7.5, 9.46, 27.57], [4.1, 10.61, 28.46], [3.41, 8.55, 28.4], [6.78, 7.42, 28.87], [3.15, 10.92, 31.08], [4.88, 7.07, 30.06], [2.0, 8.53, 30.23], [6.46, 4.44, 42.87], [2.08, 5.09, 42.12], [1.51, 3.78, 40.43], [7.04, 5.74, 39.56], [6.47, 4.43, 37.89], [2.09, 5.08, 37.04], [1.51, 3.78, 35.37], [7.04, 5.74, 34.52], [6.46, 4.43, 32.82], [2.07, 5.08, 32.21], [1.39, 7.05, 42.87], [3.23, 7.7, 42.12], [2.66, 6.39, 40.43], [1.97, 8.35, 39.56], [1.39, 7.04, 37.89], [3.24, 7.69, 37.04], [2.66, 6.39, 35.36], [1.96, 8.33, 34.51], [1.38, 7.01, 32.82], [3.25, 7.69, 31.9], [3.93, 5.74, 42.87], [5.77, 6.39, 42.12], [5.2, 5.09, 40.43], [4.51, 7.04, 39.56], [3.93, 5.74, 37.89], [5.78, 6.39, 37.04], [5.2, 5.08, 35.36], [4.5, 7.05, 34.49], [3.92, 5.72, 32.84], [5.75, 6.4, 32.12], [2.54, 9.66, 42.87], [4.39, 10.31, 42.12], [3.81, 9.0, 40.43], [3.12, 10.96, 39.56], [2.55, 9.65, 37.89], [4.39, 10.3, 37.04], [3.82, 9.0, 35.36], [3.13, 10.96, 34.55], [2.54, 9.64, 32.89], [4.29, 10.42, 32.0], [5.08, 8.35, 42.87], [6.93, 9.0, 42.12], [6.35, 7.7, 40.43], [5.66, 9.65, 39.56], [5.08, 8.35, 37.89], [6.93, 9.0, 37.04], [6.35, 7.69, 35.36], [5.65, 9.67, 34.47], [5.07, 8.35, 32.82], [6.89, 9.01, 32.04], [1.62, 0.52, 42.87], [3.46, 1.17, 42.12], [4.97, 11.61, 40.43], [2.2, 1.82, 39.56], [1.62, 0.52, 37.89], [3.47, 1.17, 37.04], [4.98, 11.61, 35.36], [2.21, 1.83, 34.54], [1.66, 0.54, 32.9], [3.52, 1.2, 32.05], [6.23, 10.96, 42.87], [8.08, 11.61, 42.12], [7.5, 10.31, 40.43], [4.74, 0.52, 39.56], [6.24, 10.96, 37.89], [8.09, 11.61, 37.04], [7.5, 10.3, 35.35], [4.76, 0.5, 34.48], [6.24, 10.96, 32.73], [8.23, 11.54, 32.0], [2.77, 3.13, 42.87], [4.62, 3.78, 42.12], [4.04, 2.48, 40.43], [3.35, 4.43, 39.56], [2.78, 3.13, 37.89], [4.63, 3.78, 37.04], [4.05, 2.47, 35.37], [3.35, 4.43, 34.53], [2.77, 3.13, 32.86], [4.61, 3.76, 32.11], [5.31, 1.83, 42.87], [0.93, 2.48, 42.12], [0.35, 1.17, 40.43], [5.89, 3.13, 39.56], [5.31, 1.82, 37.89], [0.93, 2.47, 37.04], [0.36, 1.17, 35.37], [5.9, 3.13, 34.51], [5.35, 1.82, 32.84], [0.95, 2.47, 32.06]], "largest_force_eV_per_A": 0.053}, "notes_on_the_results": {"warnings": ["Alone, the slab of Sc₄C₃ has states deep in its gap, as a face that isn't fully reconstructed does. Its bare levels, the dipole and the work may therefore be far from a real surface's, and so may the line-up where the crystals hardly bond.", "The Fermi level has reached r²SCAN's own valence band, whose carriers hold it back, so the barriers are less sure. The edges are read just behind the relaxed atoms.", "The joined cell has rearranged, moving an atom of C in Sc₄C₃ by 3.0 Å, and another search could end elsewhere.", "Alone, the slab of Sc₄C₃ has rearranged, moving an atom of C by 2.6 Å. Its bare levels are that slab's, and the work is measured against it."]}, "run_times": ["structure search with the learned potential PET-MAD and D3 (216 atoms): 492 s on 16 vCPUs (AMD EPYC).", "r²SCAN+rVV10 potentials and edges of a bulk crystal in our DFT code (14 atoms): 11 s on 16 vCPUs (Intel Xeon).", "HSE06 band edges of a bulk crystal in our DFT code (14 atoms): 14 s on 16 vCPUs (AMD EPYC).", "r²SCAN+rVV10 relaxation of a slab in our DFT code, 3 runs (90 to 216 atoms): 106 to 2,297 s each on 16 vCPUs (AMD EPYC).", "r²SCAN+rVV10 single point of a slab in our DFT code, 2 runs (216 atoms): 345 to 470 s each on 60 vCPUs (AMD EPYC).", "r²SCAN+rVV10 relaxation of a slab in our DFT code, 2 runs (126 atoms): 1,123 to 2,093 s each on 16 vCPUs (AMD EPYC).", "r²SCAN+rVV10 single point of a slab in our DFT code, 2 runs (126 atoms): 835 to 1,065 s each on 16 vCPUs (AMD EPYC).", "r²SCAN+rVV10 single point of a slab in our DFT code (90 atoms): 59 s on 16 vCPUs (AMD EPYC)."]}